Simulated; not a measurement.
{"formula": "InHf3F15", "space_group": "R-3c", "property": "Bader charges", "method": {"name": "r²SCAN, with Bader's analysis of the density", "program": "our DFT code", "known_error": "In our tests on over 100 crystals, our DFT code's and VASP's mean charges of an element differed by 0.01 e in the median, and by about 0.3 e at most, in perchlorates, where our DFT code's match a calculation with all the electrons."}, "notes": ["A Bader charge is not an oxidation state: in a salt it's usually smaller, and in an alloy it also counts how the atoms share the space.", "Our own script averages the atoms' charges, and gives any maximum of the density on a bond between two like atoms of a non-metal or metalloid to those atoms.", "The values leave out spin–orbit coupling.", "The remaining notes are on the crystal's structure and ground state.", "The gap of a halide in r²SCAN is typically 25 to 35% too narrow, by our tests."], "values": {"mean_charges_e": {"In": 2.26, "Hf": 2.98, "F": -0.75}, "mean_basin_volumes_Å3": {"In": 11.1, "Hf": 9.1, "F": 12.9}}, "structure": {"cell": {"a": 12.065, "c": 11.078}, "sites": [["In", "6a", 0, 0, 0.25], ["Hf", "18e", 0.4302, 0, 0.25], ["F", "18e", 0.7125, 0, 0.25], ["F", "36f", 0.0505, 0.4746, 0.6239], ["F", "36f", 0.0764, 0.1594, 0.1382]], "relaxed_in": "r²SCAN", "starting_structure": "a guess, made by putting other elements into another crystal's structure, and relaxing or resizing it with learned potentials"}, "ground_state": {"method": "r²SCAN", "program": "our DFT code", "energy_above_hull_meV_per_atom": 0, "magnetic_order": "none"}, "run_times": {"this_property": ["Our DFT code, r²SCAN single point with Bader charges (38 atoms, 100 k-points): 20 s on 16 vCPUs (AMD EPYC)."]}}